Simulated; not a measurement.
{"formula": "Li2PuAt6", "space_group": "P-31m", "property": "Bader charges", "method": {"name": "r²SCAN+rVV10, with Bader's analysis of the density", "program": "our DFT code", "known_error": "In our tests on over 100 crystals, our DFT code's and VASP's mean charges of an element differed by 0.01 e in the median, and by about 0.3 e at most, in perchlorates, where our DFT code's match a calculation with all the electrons."}, "notes": ["A Bader charge is not an oxidation state: in a salt it's usually smaller, and in an alloy it also counts how the atoms share the space.", "Our own script averages the atoms' charges, and gives any maximum of the density on a bond between two like atoms of a non-metal or metalloid to those atoms.", "The values leave out spin–orbit coupling.", "The remaining notes are on the crystal's structure and ground state.", "Nearly all the compounds of At from which the hull is built are copies of like elements' compounds, so a missing competing phase is likelier than usual.", "Spin–orbit coupling, left out unless a result names it, is strong in At. In our r²SCAN tests it raised four astatides' formation energies by 0.2 eV per At atom, lowered KAtF₄'s by as much, and narrowed the astatides' gaps by up to 0.9 eV.", "A partly filled 5f shell has several states in r²SCAN, and a calculation can end in one that is up to 0.1 eV per atom above the lowest, with another gap and another ranking of the magnetic orders.", "The ground state's band edges weren't searched for again with spin–orbit coupling, so its gap with that may be too wide. The ground state's two gaps alone don't show whether spin–orbit coupling has inverted the bands.", "With spin–orbit coupling a gap in r²SCAN+rVV10 is usually too narrow, unless the bands are inverted, so it needn't be nearer the real one than the gap without.", "r²SCAN+rVV10 can choose the wrong magnetic order, or give one to a crystal that really has none."], "caution": "The crystal's structure or ground state is in some doubt; see the notes after the results.", "values": {"mean_charges_e": {"Li": 0.9, "Pu": 1.69, "At": -0.58}, "mean_basin_volumes_Å3": {"Li": 4.3, "Pu": 22.2, "At": 52.6}}, "structure": {"cell": {"a": 7.525, "c": 7.065}, "sites": [["Li", "2c", "1/3", "2/3", 0], ["Pu", "1a", 0, 0, 0], ["At", "6k", 0.3359, 0, 0.2541]], "relaxed_in": "r²SCAN+rVV10", "starting_structure": "a guess, made by putting other elements into a structure that a learned potential had relaxed, and scaling its cell"}, "ground_state": {"method": "r²SCAN+rVV10", "program": "our DFT code", "energy_above_hull_meV_per_atom": 18, "magnetic_order": "antiferromagnetic"}, "notes_on_the_results": {"notes": ["The remaining notes are on the crystal's structure and ground state.", "The ground state's moments on plutonium are the spins alone, without the orbital moments that spin–orbit coupling brings. The real moments on plutonium, and their order, may be quite different, or they may vanish.", "In its magnetic order, a distortion strains the crystal by up to 0.8% and shifts atoms by up to 0.02 Å, which is averaged out in the structure that is given.", "In r²SCAN+rVV10, a gap as narrow as this crystal's is often half the real one, or less."]}, "run_times": {"this_property": ["Our DFT code, r²SCAN+rVV10 single point with Bader charges (18 atoms, 60 k-points, spin-polarised): 2.2 min on 16 vCPUs (Intel Xeon)."]}}